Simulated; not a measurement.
{"series": "Adsorption of the hydrides of Si, P, S and Cl on diamond(100)-(2×1), with one H on each dimer atom, beyond DFT", "what_changes": "the element", "about": "These values are gathered from the members' own records, and the series may have further members that aren't given here. A pair of members is compared in the methods that have both. The methods disagree on it if two put it in opposite orders, each by more than any stated margin, and it's otherwise too close to tell if one is within that margin. Signs are counted likewise. A percentage is null where the mean size is within the margin. Agreement between methods doesn't show that they're right.", "quantities": [{"quantity": "adsorption energy, in eV", "methods_and_checks": ["Plane-wave PAW DFT, with one adsorbate in a periodic slab's cell. A learned potential proposed the poses, r²SCAN+rVV10 relaxed the best, and the other functionals took its lowest structure, which they relaxed again on metals and left as it was elsewhere, so another form may be lower in them. Each value is for the lowest structure found in which the adsorbate stays whole, counted from the clean slab and the free adsorbate, and is negative for binding. A member that reacted in every start, or in effect in its lowest structure, is missing. Reactions weren't searched for and no barrier was calculated, so a member with no remark on a lower product may be only metastable too. Members can also differ in their cell, as each one's coverage shows, and unlike surfaces in their slab's thickness and in how fully they're ended. The methods beyond DFT are single points on r²SCAN+rVV10's structures. The RPA takes the whole slab and PBEsol's orbitals, and rSE adds renormalised single excitations. A CCSD(T)-corrected value is RPA+rSE's on the slab, or failing that r²SCAN+rVV10's, plus CCSD(T)'s difference from it on a capped cluster."], "members": [{"member": "SiH4", "note": "1.0 per nm²; no bond to the surface; in r²SCAN+rVV10 its class is unchecked against measurements; in CCSD(T) its class is unchecked against measurements", "CCSD(T)-corrected": -0.15, "RPA+rSE": -0.16, "RPA": -0.12, "r²SCAN+rVV10": -0.17, "rev-vdW-DF2": -0.16, "RPBE-D3": -0.16, "HSE06-D3": -0.21, "ωB97M-V": -0.21}, {"member": "H2S", "note": "1.0 per nm²; no bond to the surface; in r²SCAN+rVV10 its class is unchecked against measurements; in CCSD(T) its class is unchecked against measurements", "CCSD(T)-corrected": -0.15, "RPA+rSE": -0.15, "RPA": -0.11, "r²SCAN+rVV10": -0.16, "rev-vdW-DF2": -0.14, "RPBE-D3": -0.17, "HSE06-D3": -0.18, "ωB97M-V": -0.18}, {"member": "HCl", "note": "1.0 per nm²; no bond to the surface; in r²SCAN+rVV10 its class is unchecked against measurements; in CCSD(T) its class is unchecked against measurements", "CCSD(T)-corrected": -0.14, "RPA+rSE": -0.15, "RPA": -0.1, "r²SCAN+rVV10": -0.17, "rev-vdW-DF2": -0.14, "RPBE-D3": -0.18, "HSE06-D3": -0.17, "ωB97M-V": -0.17}], "agreement": {"margin": 0.05, "all methods": {"on_each_member's_sign": {"agree": 3, "disagree": 0}, "on_each_pair's_order": {"agree": 0, "disagree": 0, "too_close_to_tell": 3}}, "RPA+rSE against CCSD(T)-corrected": {"on_each_member's_sign": {"agree": 3, "disagree": 0}, "on_each_pair's_order": {"agree": 0, "disagree": 0, "too_close_to_tell": 3}, "mean_difference": -0.00667, "mean_absolute_difference_as_percent_of_the_mean_size": 4.5, "mean_absolute_difference_in_changes_between_members_as_percent_of_their_mean_size": null}, "RPA against CCSD(T)-corrected": {"on_each_member's_sign": {"agree": 3, "disagree": 0}, "on_each_pair's_order": {"agree": 0, "disagree": 0, "too_close_to_tell": 3}, "mean_difference": 0.0367, "mean_absolute_difference_as_percent_of_the_mean_size": 25.0, "mean_absolute_difference_in_changes_between_members_as_percent_of_their_mean_size": null}, "r²SCAN+rVV10 against CCSD(T)-corrected": {"on_each_member's_sign": {"agree": 3, "disagree": 0}, "on_each_pair's_order": {"agree": 0, "disagree": 0, "too_close_to_tell": 3}, "mean_difference": -0.02, "mean_absolute_difference_as_percent_of_the_mean_size": 13.6, "mean_absolute_difference_in_changes_between_members_as_percent_of_their_mean_size": null}, "rev-vdW-DF2 against CCSD(T)-corrected": {"on_each_member's_sign": {"agree": 3, "disagree": 0}, "on_each_pair's_order": {"agree": 0, "disagree": 0, "too_close_to_tell": 3}, "mean_difference": 0.0, "mean_absolute_difference_as_percent_of_the_mean_size": 4.5, "mean_absolute_difference_in_changes_between_members_as_percent_of_their_mean_size": null}, "RPBE-D3 against CCSD(T)-corrected": {"on_each_member's_sign": {"agree": 3, "disagree": 0}, "on_each_pair's_order": {"agree": 0, "disagree": 0, "too_close_to_tell": 3}, "mean_difference": -0.0233, "mean_absolute_difference_as_percent_of_the_mean_size": 15.9, "mean_absolute_difference_in_changes_between_members_as_percent_of_their_mean_size": null}, "HSE06-D3 against CCSD(T)-corrected": {"on_each_member's_sign": {"agree": 3, "disagree": 0}, "on_each_pair's_order": {"agree": 0, "disagree": 0, "too_close_to_tell": 3}, "mean_difference": -0.04, "mean_absolute_difference_as_percent_of_the_mean_size": 27.3, "mean_absolute_difference_in_changes_between_members_as_percent_of_their_mean_size": null}, "ωB97M-V against CCSD(T)-corrected": {"on_each_member's_sign": {"agree": 3, "disagree": 0}, "on_each_pair's_order": {"agree": 0, "disagree": 0, "too_close_to_tell": 3}, "mean_difference": -0.04, "mean_absolute_difference_as_percent_of_the_mean_size": 27.3, "mean_absolute_difference_in_changes_between_members_as_percent_of_their_mean_size": null}}}]}